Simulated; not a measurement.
{"series": "Adsorption of the fluorocarbons on TiN(111), with a full layer of O in the places of the next N, and H on one O in three", "what_changes": "the carbon frame", "about": "These values are gathered from the members' own records, and the series may have further members that aren't given here. A pair of members is compared in the methods that have both. The methods disagree on it if two put it in opposite orders, each by more than any stated margin, and it's otherwise too close to tell if one is within that margin. Signs are counted likewise. A percentage is null where the mean size is within the margin. Agreement between methods doesn't show that they're right.", "quantities": [{"quantity": "adsorption energy, in eV", "methods_and_checks": ["Plane-wave PAW DFT, with one adsorbate in a periodic slab's cell. A learned potential proposed the poses, r²SCAN+rVV10 relaxed the best, and the other functionals took its lowest structure, which they relaxed again on metals and left as it was elsewhere, so another form may be lower in them. Each value is for the lowest structure found in which the adsorbate stays whole, counted from the clean slab and the free adsorbate, and is negative for binding. A member that reacted in every start, or in effect in its lowest structure, is missing. Reactions weren't searched for and no barrier was calculated, so a member with no remark on a lower product may be only metastable too. Members can also differ in their cell, as each one's coverage shows, and unlike surfaces in their slab's thickness and in how fully they're ended."], "members": [{"member": "CF4", "note": "1.1 per nm²; no bond to the surface; its class is unchecked against measurements", "r²SCAN+rVV10": -0.29, "rev-vdW-DF2": -0.21, "vdW-DF2": -0.26}, {"member": "C4F6", "note": "1.1 per nm²; hydrogen-bonded; the search also met a lower product of a reaction, at -2.59 eV in r²SCAN+rVV10; its class is unchecked against measurements", "r²SCAN+rVV10": -0.71, "rev-vdW-DF2": -0.54, "vdW-DF2": -0.62}, {"member": "C4F8", "note": "1.1 per nm²; hydrogen-bonded; its class is unchecked against measurements", "r²SCAN+rVV10": -0.49, "rev-vdW-DF2": -0.36, "vdW-DF2": -0.42}], "agreement": {"margin": 0.05, "all methods": {"on_each_member's_sign": {"agree": 3, "disagree": 0}, "on_each_pair's_order": {"agree": 3, "disagree": 0}}, "rev-vdW-DF2 against r²SCAN+rVV10": {"on_each_member's_sign": {"agree": 3, "disagree": 0}, "on_each_pair's_order": {"agree": 3, "disagree": 0}, "mean_difference": 0.127, "mean_absolute_difference_as_percent_of_the_mean_size": 25.5, "mean_absolute_difference_in_changes_between_members_as_percent_of_their_mean_size": 21.4}, "vdW-DF2 against r²SCAN+rVV10": {"on_each_member's_sign": {"agree": 3, "disagree": 0}, "on_each_pair's_order": {"agree": 3, "disagree": 0}, "mean_difference": 0.0633, "mean_absolute_difference_as_percent_of_the_mean_size": 12.8, "mean_absolute_difference_in_changes_between_members_as_percent_of_their_mean_size": 14.3}}}]}